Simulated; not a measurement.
{"formula": "RbLi2VS4", "space_group": "Ama2", "property": "orbital make-up of the electronic states", "method": {"name": "r²SCAN+rVV10, with Löwdin's projections of the states", "program": "our DFT code", "known_error": "In our tests on 61 crystals, our DFT code and VASP agreed within 0.05 eV on a centre and 1 point on a share nine times in ten, but another choice of orbitals often changes a share by 10 to 60% of itself, and typically moves a centre by 0.1 eV, or by 0.3 for an early metal's d and 0.7 for a metal's p."}, "notes": ["Our DFT code projects the states on free atoms' orbitals, made orthogonal by Löwdin's method, and our own script averages over energy, so counts and shares are approximate.", "A shell's centre is the mean energy of the middle 80% of its filled states, over all its element's atoms, and its marks are the means around their 10% and 90% points. Its count includes its share of the bonds, so a formally empty shell has one too.", "Energies are from the valence-band top, and states are counted down to −17 eV. A shell may have gaps between its marks, so its centre is a mean and needn't be a level. Weight in a distant band can pull a mark far out, and the centre too.", "The shares of the highest filled and the lowest empty state are means over any states that are degenerate with them. Those within 0.3 eV can differ, since a flatter band nearby can outweigh that state.", "The rest of the states lies in shells that aren't named, such as most elements' outer s, or in no orbital, as between the atoms. Most metals' empty p shells aren't projected on, so their neighbours' counts and shares take in part of that weight.", "These states are calculated without spin–orbit coupling, which would split Rb 4p.", "The remaining notes are on the crystal's structure and ground state.", "The gap in r²SCAN+rVV10 is typically 20 to 30% too narrow, by our tests."], "structure": {"cell": {"a": 7.409, "b": 18.447, "c": 5.765}, "sites": [["Rb", "4b", 0.25, 0.183, 0], ["Li", "4a", 0, 0, 0.3112], ["Li", "4b", 0.25, 0.3932, 0.248], ["V", "4b", 0.25, 0.3806, 0.7486], ["S", "4b", 0.25, 0.2923, 0.5142], ["S", "4b", 0.25, 0.481, 0.5522], ["S", "8c", 0.0144, 0.3784, 0.9663]], "relaxed_in": "r²SCAN+rVV10", "starting_structure": "a guess, made by putting other elements into another crystal's structure, and relaxing or resizing it with learned potentials"}, "values": {"filled_shells": {"Rb 4p": {"electrons_per_atom": 6.0, "centre_eV": -10.09, "lower_mark_eV": -10.2, "upper_mark_eV": -10.0}, "V 3d": {"electrons_per_atom": 3.8, "centre_eV": -2.42, "lower_mark_eV": null, "upper_mark_eV": -1.9}, "S 3p": {"electrons_per_atom": 4.8, "centre_eV": -1.9, "lower_mark_eV": -2.9, "upper_mark_eV": -0.5}}, "shares_within_0.3_eV_of_the_valence_band_top_percent": {"S 3p": 97, "V 3d": 1, "the rest": 2}, "shares_within_0.3_eV_of_the_conduction_band_bottom_percent": {"V 3d": 69, "S 3p": 25, "the rest": 6}, "shares_of_the_highest_filled_state_percent": {"S 3p": 98, "V 3d": 1, "the rest": 1}, "shares_of_the_lowest_empty_state_percent": {"V 3d": 72, "S 3p": 21, "the rest": 7}}, "ground_state": {"method": "r²SCAN+rVV10", "program": "our DFT code", "energy_above_hull_meV_per_atom": 4, "magnetic_order": "none"}, "notes_on_the_results": {"notes": ["Part of V 3d lies far down, among the s bands, which pull its lower mark down to −5.4 eV, so that isn't given as a value.", "The highest energy at which Rb 4p holds most of the states is −9.96 eV, and the next band begins 6.75 eV above that."]}, "run_times": {"this_property": ["Our DFT code, r²SCAN+rVV10 single point with density of states (16 atoms, 100 k-points, 800-point k-mesh for the density of states): 45 s on 16 vCPUs (AMD EPYC)."]}}